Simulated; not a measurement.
{"property": "formation energy and charge levels of a defect in a 2D semiconductor or insulator", "host": "monolayer SnS₂ (1T)", "formula": "SnS2", "defect": "an interstitial of Cu inside the layer", "symbol": "Cu_i", "series": ["Interstitials in monolayer SnS₂, with what is put in changing", "Monolayers with Cu as an interstitial, with the host changing"], "method": "Plane-wave PAW DFT, on a free-standing monolayer that repeats only in its plane, with no symmetry and no vibrations. r²SCAN+rVV10 made 9 rough relaxations in a cell of 36 sites at one k-point, from different sites, and from the lowest neutral shapes among 120 relaxations in the learned potential PET-MAD and in another.", "no_result": "No interstitial was found, since from every start the neutral atom came out of the layer or displaced another. In the lowest of their ends: One Cu lies 0.21 Å beyond the sheet's outer plane of atoms, in line with a site of Sn along the normal, with 3 S at 2.23 Å and 1 Sn at 2.48 Å. Of the host's atoms, these have drawn apart: S–Sn from 2.57 to 3.30 Å (×2) and S–Sn from 2.57 to 3.31 Å.", "run_times": ["r²SCAN+rVV10 single point (36 atoms): 12 s on 4 vCPUs (AMD EPYC).", "r²SCAN+rVV10 rough relaxations of the search, up to eight in turn, in the DFT code, 2 runs (37 atoms): 166 to 568 s each on 4 vCPUs (AMD EPYC).", "relaxations with a learned potential, and not DFT (37 atoms): 19 s on one shared H100.", "relaxations with the learned potential PET-MAD, and not DFT (37 atoms): 117 s on 16 vCPUs (Intel Xeon)."]}